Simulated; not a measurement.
{"series": "Ordered monolayers: R = 12,12,12-trifluorododecyl; bare monoclinic WO₃(001); 3.69 molecules per nm²", "what_changes": "the head", "about": "These values are gathered from the members' own records, and the series may have further members that aren't given here. A pair of members is compared in the methods that have both. The methods disagree on it if two put it in opposite orders, each by more than any stated margin, and it's otherwise too close to tell if one is within that margin. Signs are counted likewise. A percentage is null where the mean size is within the margin. Agreement between methods doesn't show that they're right.", "quantities": [{"quantity": "the energy of the equation, per molecule, in eV", "methods_and_checks": ["Plane-wave PAW DFT in VASP 6.6.1, at 0 K with no vibrations. rev-vdW-DF2 relaxed the structures, and r²SCAN+rVV10, optB88-vdW and BEEF-vdW are single points on those. These calculations missed our marks against measured monolayers, as their changes of work function are off by 69 to 87%, mostly too negative, and their energies are unchecked. A second, harder search of 55 random layers found a packing over 0.1 eV lower for 3 of them, by up to 0.3 eV (16%). It moved their changes of work function, which depend strongly on the packing, by about 0.14 eV (12%) on average, and by up to 1.6 eV."], "members": [{"member": "R–PO(OH)₂ → RPO₃H* + H*", "note": "Protons moved as it relaxed. In each cell the molecules have given none to the face, where by the equation they give 2. The values are of the relaxed structure.", "rev-vdW-DF2": -2.88, "r²SCAN+rVV10": -3.05, "optB88-vdW": -3.47, "BEEF-vdW": -2.13}, {"member": "R–SH → RS* + H*", "note": "Protons moved as it relaxed. In each cell the molecules have given none to the face, where by the equation they give 2. The values are of the relaxed structure.", "rev-vdW-DF2": -1.87, "r²SCAN+rVV10": -1.92, "optB88-vdW": -2.37, "BEEF-vdW": -1.41}], "agreement": {"margin": 0.1, "all methods": {"on_each_member's_sign": {"agree": 2, "disagree": 0}, "on_each_pair's_order": {"agree": 1, "disagree": 0}}, "r²SCAN+rVV10 against rev-vdW-DF2": {"on_each_member's_sign": {"agree": 2, "disagree": 0}, "on_each_pair's_order": {"agree": 1, "disagree": 0}, "mean_difference": -0.11, "mean_absolute_difference_as_percent_of_the_mean_size": 4.6, "mean_absolute_difference_in_changes_between_members_as_percent_of_their_mean_size": 11.9}, "optB88-vdW against rev-vdW-DF2": {"on_each_member's_sign": {"agree": 2, "disagree": 0}, "on_each_pair's_order": {"agree": 1, "disagree": 0}, "mean_difference": -0.545, "mean_absolute_difference_as_percent_of_the_mean_size": 22.9, "mean_absolute_difference_in_changes_between_members_as_percent_of_their_mean_size": 8.9}, "BEEF-vdW against rev-vdW-DF2": {"on_each_member's_sign": {"agree": 2, "disagree": 0}, "on_each_pair's_order": {"agree": 1, "disagree": 0}, "mean_difference": 0.605, "mean_absolute_difference_as_percent_of_the_mean_size": 25.5, "mean_absolute_difference_in_changes_between_members_as_percent_of_their_mean_size": 28.7}}}, {"quantity": "the change of work function, in eV", "methods_and_checks": ["Plane-wave PAW DFT in VASP 6.6.1, at 0 K with no vibrations. rev-vdW-DF2 relaxed the structures, and r²SCAN+rVV10, optB88-vdW and BEEF-vdW are single points on those. These calculations missed our marks against measured monolayers, as their changes of work function are off by 69 to 87%, mostly too negative, and their energies are unchecked. A second, harder search of 55 random layers found a packing over 0.1 eV lower for 3 of them, by up to 0.3 eV (16%). It moved their changes of work function, which depend strongly on the packing, by about 0.14 eV (12%) on average, and by up to 1.6 eV."], "members": [{"member": "R–PO(OH)₂ → RPO₃H* + H*", "note": "Protons moved as it relaxed. In each cell the molecules have given none to the face, where by the equation they give 2. The values are of the relaxed structure.", "rev-vdW-DF2": -0.74, "r²SCAN+rVV10": -0.74, "optB88-vdW": -0.75, "BEEF-vdW": -0.74}, {"member": "R–SH → RS* + H*", "note": "Protons moved as it relaxed. In each cell the molecules have given none to the face, where by the equation they give 2. The values are of the relaxed structure.", "rev-vdW-DF2": 0.13, "r²SCAN+rVV10": 0.13, "optB88-vdW": 0.14, "BEEF-vdW": 0.17}], "agreement": {"margin": 0.3, "all methods": {"on_each_member's_sign": {"agree": 1, "disagree": 0, "too_close_to_tell": 1}, "on_each_pair's_order": {"agree": 1, "disagree": 0}}, "r²SCAN+rVV10 against rev-vdW-DF2": {"on_each_member's_sign": {"agree": 1, "disagree": 0, "too_close_to_tell": 1}, "on_each_pair's_order": {"agree": 1, "disagree": 0}, "mean_difference": 0.0, "mean_absolute_difference_as_percent_of_the_mean_size": 0.0, "mean_absolute_difference_in_changes_between_members_as_percent_of_their_mean_size": 0.0}, "optB88-vdW against rev-vdW-DF2": {"on_each_member's_sign": {"agree": 1, "disagree": 0, "too_close_to_tell": 1}, "on_each_pair's_order": {"agree": 1, "disagree": 0}, "mean_difference": 0.0, "mean_absolute_difference_as_percent_of_the_mean_size": 2.3, "mean_absolute_difference_in_changes_between_members_as_percent_of_their_mean_size": 2.3}, "BEEF-vdW against rev-vdW-DF2": {"on_each_member's_sign": {"agree": 1, "disagree": 0, "too_close_to_tell": 1}, "on_each_pair's_order": {"agree": 1, "disagree": 0}, "mean_difference": 0.02, "mean_absolute_difference_as_percent_of_the_mean_size": 4.6, "mean_absolute_difference_in_changes_between_members_as_percent_of_their_mean_size": 4.6}}}]}